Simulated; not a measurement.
{"material": "I4/m Zr₅Te₄(100) on Pa-3 MgSe₂(110)", "family": "metals on semiconductors and insulators", "design": {"substrate": "MgSe2", "film": "Zr5Te4", "fit": 1}, "method": "One abrupt interface between two stoichiometric slabs in vacuum, at 0 K, with the film strained to the substrate. Indices are on the axes of each space group's standard setting. Each crystal was relaxed beforehand in r²SCAN+rVV10 in VASP. The learned potential PET-MAD ranked its faces and endings, and with D3 chose the arrangement, and but for magnetic metals and some other magnets set the film's thinning and inner displacements and each slab's far face, which DFT holds as they are. r²SCAN+rVV10 in our DFT code (PAW, 480 eV, dipole correction) relaxed up to 6 Å on each side of the interface, and the same atoms of each slab alone, for up to three pairs of endings. The values are those of the pair with the highest work of separation less the cost of its two cuts, which is the potential's less what the bare slabs gain in DFT. Band edges are those of the unstrained bulk crystals in HSE06, plus any spin–orbit shift from r²SCAN in VASP, lined up by the atoms' potentials in each slab's middle, and followed to the interface along any field there.", "check_against_measurements": {"summary": "The barriers were compared with published measurements on 249 pairs, whatever face was measured and with a pair's two barriers related by its measured gap, and were 0.45 eV off for electrons and 0.53 for holes (root mean square), with the largest misses on wide gaps. Their differences between two substrates under one metal beat predicting none, though for electrons only narrowly without the gaps of over 5 eV, but those between two metals on one substrate didn't: they were 0.44 eV off against 0.38, though 70% of those measured at 0.2 eV or more had the right sign. The works were compared with those of 62 pairs, mostly from liquid drops on ceramics or glass and then raised by 28% (the median by which the solid metals' calculated surface energies exceed their liquids' measured surface tensions), and were 0.76 J/m² too high on average, most of all on nitrides, SiC and diamond, and their differences were worse than predicting none (1.04 against 0.54 J/m²). The dipole is unchecked. Where two metals' barriers were calculated to differ by 0.65 eV or more, the measured difference was typically a third of that, so a ranking of metals is the calculation's, and may not hold in real contacts. The 25 electron barriers that were calculated at 0.6 eV or less, with 1.5 eV or more for holes, were 0.5 eV too low on average. About a fifth of the library was added after this comparison: most of its magnets, ordered alloys and semimetals, every crystal of over 24 atoms, and those with Pr, Nd or a noble gas. Eleven electron barriers with those metals, seven of them Cr's, were then 0.77 eV off, or 0.43 without Cr on BN, which was 2.2 eV too low. Three more were stopped unfinished.", "properties": {"electron barrier": {"bar": "missed, with an error in a change of substrate of 0.63 eV, against a bar of 0.40 and 1.31 for predicting no change", "least_change_taken_as_resolved": "0.65 eV"}, "hole barrier": {"bar": "missed, with an error in a change of substrate of 0.80 eV, against a bar of 0.40 and 1.71 for predicting no change", "least_change_taken_as_resolved": "0.8 eV"}}, "failed": {"a barrier's change between two metals on one substrate": "an error of 0.44 eV, against a bar of 0.40 and 0.38 for predicting no change", "work of separation": "an error in a change of 1.04 J/m², against a bar of 0.45 and 0.54 for predicting no change"}}, "known_limit": "Against measurements of liquid metals on crystals with a gap, this method's works of separation did worse than predicting no change. They are those of ideal, clean faces, and can be many times the measured ones, above all on diamond, SiC and nitrides.", "warnings": ["Nothing tests how far the two crystals would react in time, or whether this interface could be grown. Other faces, endings or oxygen contents can give very different values."], "caution": "Some of these results are doubtful; see the notes after them.", "substrate": {"formula": "MgSe2", "space_group": "Pa-3", "lattice_lengths_A": [6.441, 6.441, 6.441], "face": "(110)", "cells_in_the_ending": 1, "outer_planes_before_relaxing": "Se, Mg₂Se₂ at 1.0 Å, Se at 1.9 Å, Se at 2.3 Å", "on_the_relaxed_bare_face": "each element's outermost atom lies at a depth of 0.0 Å for Se and 1.3 Å for Mg", "hse06_gap_eV": 2.67, "r2scan_rvv10_gap_without_spin_orbit_coupling_eV": 2.09, "spin_orbit_coupling_included": true, "bare_ionisation_energy_eV": 6.1, "bare_electron_affinity_eV": 3.44}, "film": {"formula": "Zr5Te4", "space_group": "I4/m", "lattice_lengths_A": [10.804, 10.804, 3.87], "face": "(100)", "cells_in_the_ending": 1, "outer_planes_before_relaxing": "Te, Zr at 1.0 Å, Zr at 1.6 Å, Te at 2.5 Å", "on_the_relaxed_bare_face": "each element's outermost atom lies at a depth of 0.0 Å for Te and 1.1 Å for Zr", "note": "The lattice lengths are the unstrained crystal's, and the bare levels the strained film's.", "bare_work_function_eV": 3.41}, "fit": "3 cells of Zr₅Te₄(100) on 2 of MgSe₂(110), with [01-1] along [1-11], in 117.3 Å² and 177 atoms; the film is strained by −2.6% and −3.9% in the plane and +3.4% along its normal", "values": {"electron_barrier_eV": 1.39, "hole_barrier_eV": 1.27, "work_of_separation_J_per_m2": 1.46, "shortest_distance_across_A": 2.49, "interface_dipole_eV": -1.42}, "standard_errors": {}, "definitions": {"electron_barrier_eV": "The substrate's conduction edge less the Fermi level.", "hole_barrier_eV": "The Fermi level less the substrate's valence edge.", "work_of_separation_J_per_m2": "The energy to part the interface into two relaxed slabs, with the film still strained.", "shortest_distance_across_A": "The shortest distance between an atom of the substrate and one of the film.", "interface_dipole_eV": "How far joining raises the film's levels against the substrate's, from where a common vacuum level puts them."}, "search": ["the learned potential PET-MAD, with D3's dispersion, relaxed 32 placings, and has a work of separation of 1.44 J/m² for this one", "MgSe₂ ends, before relaxing and in one cell of its face, in Se, Mg₂Se₂ at 1.0 Å, Se at 1.9 Å, Se at 2.3 Å", "Zr₅Te₄ ends, before relaxing and in one cell of its face, in Te, Zr at 1.0 Å, Zr at 1.6 Å, Te at 2.5 Å"], "other_endings": [], "bonding": "shortest distance across 2.49 Å (Zr–Se, the film's atom first); contacts within 1.17 times their covalent radii and 0.7 Å of both atoms' shortest: Zr–Se 6.0 per nm² at 2.49–2.89 Å, Te–Mg 1.7 per nm² at 2.95–3.07 Å", "structure": {"cell_A": [[6.441, 9.109, 0.0], [-6.441, 9.109, 0.0], [0.0, 0.0, 50.4]], "symbols": "Se Mg Mg Se Se Se Se Mg Mg Se Se Se Se Mg Mg Se Se Se Se Mg Mg Se Se Se Se Mg Mg Se Se Se Se Mg Mg Se Se Se Se Mg Mg Se Se Se Se Mg Mg Se Se Se Se Mg Mg Se Se Se Se Mg Mg Se Se Se Se Mg Mg Se Se Se Se Mg Mg Se Se Se Se Mg Mg Se Se Se Se Mg Mg Se Se Se Se Mg Mg Se Se Se Se Mg Mg Se Se Se Te Zr Zr Te Zr Te Zr Zr Te Te Zr Zr Te Zr Te Zr Zr Te Te Zr Zr Te Zr Te Zr Zr Te Te Zr Zr Te Zr Te Zr Zr Te Te Zr Zr Te Zr Te Zr Zr Te Te Zr Zr Te Zr Te Zr Zr Te Te Zr Zr Te Zr Te Zr Zr Te Te Zr Zr Te Zr Te Zr Zr Te Te Zr Zr Te Zr Te Zr Zr Te", "substrate_atoms": 96, "positions_from_the_learned_potential_A": [[-0.98, 11.37, 7.13], [3.3, 6.92, 8.55], [-3.2, 11.41, 8.48], [-0.72, 15.01, 8.07], [0.79, 7.77, 8.14], [0.57, 2.33, 8.96], [-2.47, 9.21, 9.54], [-0.04, 4.6, 10.34], [-6.33, 9.1, 10.39], [2.47, 5.49, 10.51], [-2.52, 12.72, 10.58], [-3.89, 9.11, 11.48], [-0.67, 15.95, 11.75], [-3.22, 11.39, 12.74], [3.22, 6.83, 12.74], [-0.69, 10.42, 12.74], [0.69, 3.25, 12.74], [0.69, 6.83, 13.71], [-2.53, 13.66, 14.05], [0.0, 0.0, 15.02], [0.0, 4.55, 15.02], [-3.91, 10.08, 15.02], [3.91, 8.14, 15.02], [2.53, 4.55, 15.99], [-0.69, 11.39, 16.33], [3.22, 6.83, 17.3], [-3.22, 11.39, 17.3], [-0.69, 14.97, 17.3], [0.69, 7.8, 17.3], [0.69, 2.28, 18.27], [-2.53, 9.11, 18.6], [0.01, 4.54, 19.6], [-6.41, 9.12, 19.55], [2.51, 5.54, 19.56], [-2.56, 12.71, 19.53], [-3.85, 9.13, 20.62], [-0.68, 15.96, 20.81], [-3.18, 11.67, 21.87], [3.27, 6.64, 21.89], [-0.81, 10.44, 21.75], [0.7, 3.24, 22.05], [0.66, 7.02, 22.78], [-2.86, 13.69, 23.43], [-6.36, 9.03, 23.92], [-0.4, 4.93, 23.86], [-4.04, 10.19, 24.99], [3.9, 7.95, 24.29], [-0.23, 6.1, 26.24], [-0.98, 2.26, 7.13], [-3.14, 6.92, 8.55], [3.25, 11.41, 8.48], [-0.72, 5.9, 8.07], [0.79, 16.88, 8.14], [0.57, 11.44, 8.96], [3.97, 9.21, 9.54], [-0.04, 13.71, 10.34], [0.11, 9.1, 10.39], [2.47, 14.6, 10.51], [-2.52, 3.62, 10.58], [2.55, 9.11, 11.48], [-0.67, 6.84, 11.75], [3.22, 11.39, 12.74], [-3.22, 6.83, 12.74], [-0.69, 1.31, 12.74], [0.69, 12.36, 12.74], [0.69, 15.94, 13.71], [-2.53, 4.55, 14.05], [0.0, 9.11, 15.02], [0.0, 13.66, 15.02], [2.53, 10.08, 15.02], [-2.53, 8.14, 15.02], [2.53, 13.66, 15.99], [-0.69, 2.28, 16.33], [-3.22, 6.83, 17.3], [3.22, 11.39, 17.3], [-0.69, 5.86, 17.3], [0.69, 16.91, 17.3], [0.69, 11.39, 18.27], [3.91, 9.11, 18.6], [-0.04, 13.66, 19.49], [0.04, 9.11, 19.52], [2.51, 14.57, 19.46], [-2.51, 3.55, 19.52], [2.59, 9.07, 20.6], [-0.67, 6.89, 20.8], [3.26, 11.45, 21.85], [-3.2, 6.66, 21.63], [-0.71, 1.32, 21.88], [0.72, 12.26, 21.65], [0.72, 15.89, 22.74], [-2.75, 4.59, 23.07], [-0.13, 9.29, 24.01], [-0.39, 13.6, 23.51], [2.44, 9.93, 24.26], [-2.33, 8.45, 25.23], [-0.0, 11.7, 25.29], [2.15, 12.8, 43.27], [-3.82, 6.31, 42.12], [2.15, 10.52, 41.47], [-3.42, 8.86, 40.83], [4.8, 10.13, 40.15], [2.27, 8.33, 39.61], [-3.15, 6.78, 38.78], [2.57, 10.82, 38.07], [-0.99, 8.29, 37.67], [3.14, 13.5, 37.11], [1.7, 7.91, 36.74], [-1.13, 5.92, 36.05], [1.94, 10.37, 35.19], [-0.54, 8.62, 34.61], [-3.02, 6.88, 34.03], [2.2, 8.28, 33.18], [-0.63, 6.3, 32.48], [2.23, 12.84, 32.11], [-0.09, 8.94, 31.57], [-3.67, 6.45, 31.17], [2.12, 10.41, 30.51], [-3.37, 8.87, 29.52], [2.68, 13.17, 29.1], [2.34, 8.41, 28.37], [-2.82, 6.83, 27.4], [2.39, 10.88, 26.81], [3.08, 13.5, 26.1], [-0.0, 15.84, 43.27], [-5.97, 9.34, 42.12], [0.0, 13.56, 41.47], [0.87, 2.79, 40.83], [2.66, 13.16, 40.15], [0.12, 11.37, 39.61], [-5.3, 9.82, 38.78], [0.42, 13.86, 38.07], [-3.14, 11.33, 37.67], [0.99, 16.54, 37.11], [-0.44, 10.94, 36.74], [-3.28, 8.96, 36.05], [-0.2, 13.4, 35.19], [-2.68, 11.65, 34.61], [-5.16, 9.92, 34.03], [0.06, 11.31, 33.18], [-2.78, 9.33, 32.48], [0.08, 15.88, 32.11], [-2.23, 11.99, 31.55], [-5.78, 9.45, 31.12], [-0.07, 13.54, 30.45], [0.92, 2.78, 29.51], [0.57, 16.21, 29.07], [0.16, 11.29, 28.68], [-5.26, 9.72, 27.5], [0.4, 13.61, 27.04], [0.97, 16.26, 26.11], [4.29, 9.76, 43.27], [-1.67, 3.27, 42.12], [4.29, 7.49, 41.47], [-1.28, 5.83, 40.83], [0.51, 16.2, 40.15], [-2.02, 14.4, 39.61], [-1.0, 3.74, 38.78], [4.71, 7.78, 38.07], [1.16, 5.26, 37.67], [5.28, 10.47, 37.11], [-2.59, 13.98, 36.74], [1.01, 2.88, 36.05], [4.09, 7.33, 35.19], [1.61, 5.58, 34.61], [-0.87, 3.84, 34.03], [-2.09, 14.35, 33.18], [1.52, 3.26, 32.48], [4.38, 9.81, 32.11], [2.06, 5.91, 31.54], [-1.49, 3.35, 31.11], [4.22, 7.46, 30.42], [-1.28, 5.87, 29.7], [4.83, 10.16, 29.03], [-1.98, 14.51, 28.38], [-0.98, 3.96, 27.6], [4.79, 7.93, 26.93], [-1.12, 1.6, 26.05]], "relaxed_positions_A": [[-0.98, 11.37, 7.13], [3.3, 6.92, 8.55], [-3.2, 11.41, 8.48], [-0.72, 15.01, 8.07], [0.79, 7.77, 8.14], [0.57, 2.33, 8.96], [-2.47, 9.21, 9.54], [-0.04, 4.6, 10.34], [-6.33, 9.1, 10.39], [2.47, 5.49, 10.51], [-2.52, 12.72, 10.58], [-3.89, 9.11, 11.48], [-0.67, 15.95, 11.75], [-3.22, 11.39, 12.74], [3.22, 6.83, 12.74], [-0.69, 10.42, 12.74], [0.69, 3.25, 12.74], [0.69, 6.83, 13.71], [-2.53, 13.66, 14.05], [0.0, 0.0, 15.02], [0.0, 4.55, 15.02], [-3.91, 10.08, 15.02], [3.91, 8.14, 15.02], [2.53, 4.55, 15.99], [-0.69, 11.39, 16.33], [3.22, 6.83, 17.3], [-3.22, 11.39, 17.3], [-0.69, 14.97, 17.3], [0.69, 7.8, 17.3], [0.69, 2.28, 18.27], [-2.53, 9.11, 18.6], [-0.01, 4.51, 19.66], [-6.46, 9.11, 19.58], [2.5, 5.55, 19.54], [-2.56, 12.74, 19.49], [-3.87, 9.06, 20.59], [-0.7, 15.93, 20.87], [-3.26, 11.51, 21.71], [3.12, 6.72, 21.91], [-0.82, 10.52, 21.76], [0.67, 3.06, 22.02], [0.59, 7.26, 22.84], [-3.36, 13.58, 23.21], [-6.38, 8.91, 23.88], [-0.05, 4.93, 23.81], [-3.98, 10.17, 25.06], [4.34, 7.32, 24.44], [-0.14, 5.99, 26.3], [-0.98, 2.26, 7.13], [-3.14, 6.92, 8.55], [3.25, 11.41, 8.48], [-0.72, 5.9, 8.07], [0.79, 16.88, 8.14], [0.57, 11.44, 8.96], [3.97, 9.21, 9.54], [-0.04, 13.71, 10.34], [0.11, 9.1, 10.39], [2.47, 14.6, 10.51], [-2.52, 3.62, 10.58], [2.55, 9.11, 11.48], [-0.67, 6.84, 11.75], [3.22, 11.39, 12.74], [-3.22, 6.83, 12.74], [-0.69, 1.31, 12.74], [0.69, 12.36, 12.74], [0.69, 15.94, 13.71], [-2.53, 4.55, 14.05], [0.0, 9.11, 15.02], [0.0, 13.66, 15.02], [2.53, 10.08, 15.02], [-2.53, 8.14, 15.02], [2.53, 13.66, 15.99], [-0.69, 2.28, 16.33], [-3.22, 6.83, 17.3], [3.22, 11.39, 17.3], [-0.69, 5.86, 17.3], [0.69, 16.91, 17.3], [0.69, 11.39, 18.27], [3.91, 9.11, 18.6], [-0.02, 13.66, 19.53], [0.04, 9.13, 19.54], [2.53, 14.56, 19.48], [-2.55, 3.52, 19.58], [2.56, 9.09, 20.59], [-0.63, 6.92, 20.82], [3.12, 11.48, 22.05], [-3.11, 6.62, 21.65], [-0.87, 1.22, 21.89], [0.56, 12.45, 21.84], [0.87, 15.84, 22.69], [-2.51, 4.62, 23.14], [-0.21, 9.71, 24.15], [-0.88, 14.01, 23.56], [2.28, 10.12, 24.35], [-2.24, 8.46, 25.27], [-0.69, 12.15, 25.34], [2.24, 12.77, 43.33], [-3.72, 6.27, 42.18], [2.24, 10.49, 41.53], [-3.33, 8.83, 40.89], [4.9, 10.09, 40.21], [2.37, 8.3, 39.67], [-3.05, 6.75, 38.84], [2.66, 10.79, 38.13], [-0.89, 8.26, 37.73], [3.23, 13.47, 37.17], [1.8, 7.88, 36.8], [-1.04, 5.89, 36.11], [2.04, 10.33, 35.25], [-0.44, 8.58, 34.67], [-2.92, 6.85, 34.09], [2.3, 8.25, 33.24], [-0.53, 6.26, 32.54], [2.33, 12.81, 32.17], [0.01, 8.91, 31.6], [-3.58, 6.42, 31.21], [2.21, 10.39, 30.57], [-3.28, 8.83, 29.56], [2.8, 13.13, 29.12], [2.45, 8.36, 28.45], [-2.68, 6.78, 27.42], [2.56, 10.79, 26.81], [3.1, 13.46, 26.06], [0.1, 15.8, 43.33], [-5.87, 9.31, 42.18], [0.1, 13.53, 41.53], [0.97, 2.76, 40.89], [2.75, 13.13, 40.21], [0.22, 11.34, 39.67], [-5.2, 9.78, 38.84], [0.52, 13.82, 38.13], [-3.04, 11.3, 37.73], [1.09, 16.51, 37.17], [-0.35, 10.91, 36.8], [-3.18, 8.93, 36.11], [-0.11, 13.37, 35.25], [-2.59, 11.62, 34.67], [-5.07, 9.88, 34.09], [0.15, 11.28, 33.24], [-2.68, 9.3, 32.54], [0.18, 15.85, 32.17], [-2.14, 11.95, 31.59], [-5.68, 9.42, 31.19], [0.02, 13.49, 30.53], [1.01, 2.77, 29.58], [0.66, 16.17, 29.12], [0.3, 11.28, 28.63], [-5.16, 9.79, 27.56], [0.41, 13.64, 27.01], [1.14, 16.29, 26.18], [4.39, 9.73, 43.33], [-1.57, 3.24, 42.18], [4.39, 7.45, 41.53], [-1.18, 5.79, 40.89], [0.61, 16.17, 40.21], [-1.93, 14.37, 39.67], [-0.91, 3.71, 38.84], [4.81, 7.75, 38.13], [1.25, 5.22, 37.73], [5.38, 10.44, 37.17], [-2.49, 13.95, 36.8], [1.11, 2.85, 36.11], [4.19, 7.3, 35.25], [1.71, 5.55, 34.67], [-0.77, 3.81, 34.09], [-1.99, 14.32, 33.24], [1.61, 3.23, 32.54], [4.48, 9.78, 32.17], [2.16, 5.88, 31.59], [-1.38, 3.31, 31.21], [4.31, 7.41, 30.53], [-1.19, 5.81, 29.73], [4.94, 10.14, 29.05], [-1.92, 14.47, 28.49], [-0.87, 3.86, 27.63], [4.84, 7.8, 26.87], [-1.04, 1.51, 26.03]], "largest_force_eV_per_A": 0.039}, "notes_on_the_results": {"warnings": ["The joined cell has rearranged, moving an atom of Se in MgSe₂ by 3.6 Å, and another search could end elsewhere.", "The crystals have begun to react or mix, and the values include that. These atoms have lost at least half of their shortest bonds to their own crystal, and are bonded to the other: 1 Se of MgSe₂ (from Se to Zr)."]}, "run_times": ["structure search with the learned potential PET-MAD and D3 (177 atoms): 289 s on 16 vCPUs (Intel Xeon).", "r²SCAN+rVV10 potentials and edges of a bulk crystal in our DFT code (12 atoms): 12 s on 16 vCPUs (Intel Xeon).", "HSE06 band edges of a bulk crystal in our DFT code (12 atoms): 14 s on 16 vCPUs (AMD EPYC).", "r²SCAN+rVV10 relaxation of a slab in our DFT code, 3 runs (81 to 177 atoms): 210 to 2,130 s each on 16 vCPUs (Intel Xeon).", "r²SCAN+rVV10 single point of a slab in our DFT code (177 atoms): 471 s on 60 vCPUs (AMD EPYC).", "r²SCAN+rVV10 single point of a slab in our DFT code, 2 runs (81 to 96 atoms): 222 to 265 s each on 16 vCPUs (Intel Xeon)."]}